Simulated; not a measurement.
{"material": "P6₃/mmc Ru(0001) on R-3m CaCN₂(01-12)", "family": "metals on semiconductors and insulators", "design": {"substrate": "CaCN2", "film": "Ru", "fit": 1}, "method": "One abrupt interface between two stoichiometric slabs in vacuum, at 0 K, with the film strained to the substrate. Indices are on the axes of each space group's standard setting. Each crystal was relaxed beforehand in r²SCAN+rVV10 in VASP. The learned potential PET-MAD ranked its faces and endings, and with D3 chose the arrangement, and but for magnetic metals and some other magnets set the film's thinning and inner displacements and each slab's far face, which DFT holds as they are. r²SCAN+rVV10 in our DFT code (PAW, 480 eV, dipole correction) relaxed up to 6 Å on each side of the interface, and the same atoms of each slab alone, for up to three pairs of endings. The values are those of the pair with the highest work of separation less the cost of its two cuts, which is the potential's less what the bare slabs gain in DFT. Band edges are those of the unstrained bulk crystals in HSE06, plus any spin–orbit shift from r²SCAN in VASP, lined up by the atoms' potentials in each slab's middle, and followed to the interface along any field there.", "check_against_measurements": {"summary": "The barriers were compared with published measurements on 249 pairs, whatever face was measured and with a pair's two barriers related by its measured gap, and were 0.45 eV off for electrons and 0.53 for holes (root mean square), with the largest misses on wide gaps. Their differences between two substrates under one metal beat predicting none, though for electrons only narrowly without the gaps of over 5 eV, but those between two metals on one substrate didn't: they were 0.44 eV off against 0.38, though 70% of those measured at 0.2 eV or more had the right sign. The works were compared with those of 62 pairs, mostly from liquid drops on ceramics or glass and then raised by 28% (the median by which the solid metals' calculated surface energies exceed their liquids' measured surface tensions), and were 0.76 J/m² too high on average, most of all on nitrides, SiC and diamond, and their differences were worse than predicting none (1.04 against 0.54 J/m²). The dipole is unchecked. Where two metals' barriers were calculated to differ by 0.65 eV or more, the measured difference was typically a third of that, so a ranking of metals is the calculation's, and may not hold in real contacts. The 25 electron barriers that were calculated at 0.6 eV or less, with 1.5 eV or more for holes, were 0.5 eV too low on average. About a fifth of the library was added after this comparison: most of its magnets, ordered alloys and semimetals, every crystal of over 24 atoms, and those with Pr, Nd or a noble gas. Eleven electron barriers with those metals, seven of them Cr's, were then 0.77 eV off, or 0.43 without Cr on BN, which was 2.2 eV too low. Three more were stopped unfinished.", "properties": {"electron barrier": {"bar": "missed, with an error in a change of substrate of 0.63 eV, against a bar of 0.40 and 1.31 for predicting no change", "least_change_taken_as_resolved": "0.65 eV"}, "hole barrier": {"bar": "missed, with an error in a change of substrate of 0.80 eV, against a bar of 0.40 and 1.71 for predicting no change", "least_change_taken_as_resolved": "0.8 eV"}}, "failed": {"a barrier's change between two metals on one substrate": "an error of 0.44 eV, against a bar of 0.40 and 0.38 for predicting no change", "work of separation": "an error in a change of 1.04 J/m², against a bar of 0.45 and 0.54 for predicting no change"}}, "known_limit": "Against measurements of liquid metals on crystals with a gap, this method's works of separation did worse than predicting no change. They are those of ideal, clean faces, and can be many times the measured ones, above all on diamond, SiC and nitrides. Our DFT code often warns that a k-mesh, which is shifted off Γ, lacks the crystal's symmetry. For 107 bulk crystals with that warning, the HSE06 gaps were within 0.1 eV of VASP's. Its effect on the slabs is untested.", "warnings": ["Nothing tests how far the two crystals would react in time, or whether this interface could be grown. Other faces, endings or oxygen contents can give very different values."], "substrate": {"formula": "CaCN2", "space_group": "R-3m", "lattice_lengths_A": [3.667, 3.667, 14.834], "face": "(01-12)", "cells_in_the_ending": 1, "outer_planes_before_relaxing": "N, CaC at 0.5 Å, N at 1.0 Å, N at 2.9 Å", "on_the_relaxed_bare_face": "each element's outermost atom lies at a depth of 0.0 Å for N, 0.4 Å for C and 0.4 Å for Ca", "hse06_gap_eV": 4.85, "r2scan_rvv10_gap_without_spin_orbit_coupling_eV": 3.92, "spin_orbit_coupling_included": false, "bare_ionisation_energy_eV": 5.4, "bare_electron_affinity_eV": 0.55}, "film": {"formula": "Ru", "space_group": "P6_3/mmc", "lattice_lengths_A": [2.699, 2.699, 4.267], "face": "(0001)", "cells_in_the_ending": 1, "outer_planes_before_relaxing": "Ru, Ru at 2.1 Å", "note": "The lattice lengths are the unstrained crystal's, and the bare levels the strained film's.", "bare_work_function_eV": 5.01}, "fit": "12 cells of Ru(0001) on 4 of CaCN₂(01-12), with [11-20] along [01-1-1], in 78.9 Å² and 184 atoms; the film is strained by +4.6% and −0.4% in the plane and −0.8% along its normal", "values": {"electron_barrier_eV": 2.28, "hole_barrier_eV": 2.57, "work_of_separation_J_per_m2": 0.99, "shortest_distance_across_A": 2.28, "interface_dipole_eV": 2.18}, "standard_errors": {}, "definitions": {"electron_barrier_eV": "The substrate's conduction edge less the Fermi level.", "hole_barrier_eV": "The Fermi level less the substrate's valence edge.", "work_of_separation_J_per_m2": "The energy to part the interface into two relaxed slabs, with the film still strained.", "shortest_distance_across_A": "The shortest distance between an atom of the substrate and one of the film.", "interface_dipole_eV": "How far joining raises the film's levels against the substrate's, from where a common vacuum level puts them."}, "search": ["the learned potential PET-MAD, with D3's dispersion, relaxed 32 placings, and has a work of separation of 1.12 J/m² for this one", "CaCN₂ ends, before relaxing and in one cell of its face, in N, CaC at 0.5 Å, N at 1.0 Å, N at 2.9 Å", "Ru ends, before relaxing and in one cell of its face, in Ru, Ru at 2.1 Å"], "other_endings": [], "bonding": "shortest distance across 2.28 Å (Ru–N, the film's atom first); contacts within 1.17 times their covalent radii and 0.7 Å of both atoms' shortest: Ru–N 5.1 per nm² at 2.28–2.31 Å, Ru–Ca 8.9 per nm² at 2.90–3.59 Å", "structure": {"cell_A": [[0.0, 5.379, 0.0], [-14.668, 0.0, 0.0], [0.0, 0.0, 44.8]], "symbols": "N Ca C N N Ca C N N Ca C N N Ca C N N Ca C N N Ca C N N Ca C N N Ca C N N Ca C N N Ca C N N Ca C N N Ca C N N Ca C N N Ca C N N Ca C N N Ca C N N Ca C N N Ca C N N Ca C N N Ca C N N Ca C N N Ca C N N Ca C N N Ca C N N Ca C N N Ca C N N Ca C N N Ca C N Ru Ru Ru Ru Ru Ru Ru Ru Ru Ru Ru Ru Ru Ru Ru Ru Ru Ru Ru Ru Ru Ru Ru Ru Ru Ru Ru Ru Ru Ru Ru Ru Ru Ru Ru Ru Ru Ru Ru Ru Ru Ru Ru Ru Ru Ru Ru Ru Ru Ru Ru Ru Ru Ru Ru Ru Ru Ru Ru Ru Ru Ru Ru Ru Ru Ru Ru Ru Ru Ru Ru Ru", "substrate_atoms": 112, "positions_from_the_learned_potential_A": [[-9.17, 1.68, 6.83], [-11.0, 3.15, 7.27], [-9.16, 0.52, 7.19], [-9.16, 4.72, 7.58], [-11.0, 2.97, 9.67], [-9.17, 4.52, 10.09], [-11.0, 1.83, 10.13], [-7.33, 0.7, 10.59], [-9.17, 4.2, 12.55], [-11.0, 0.38, 13.04], [-9.17, 3.07, 13.04], [-9.17, 1.94, 13.52], [-11.0, 0.07, 15.47], [-9.17, 1.63, 15.96], [-11.0, 4.32, 15.96], [-7.33, 3.19, 16.44], [-9.17, 1.32, 18.39], [-11.0, 2.88, 18.87], [-9.17, 0.19, 18.87], [-9.17, 4.44, 19.36], [-11.0, 2.53, 21.39], [-9.16, 4.12, 21.78], [-11.0, 1.42, 21.89], [-7.37, 0.33, 22.33], [-9.12, 3.64, 24.3], [-11.0, 5.25, 24.76], [-9.12, 2.54, 24.84], [-9.14, 1.4, 25.33], [-5.5, 1.68, 6.83], [-7.33, 3.15, 7.27], [-5.5, 0.52, 7.19], [-5.5, 4.72, 7.58], [-7.33, 2.97, 9.67], [-5.5, 4.52, 10.09], [-7.33, 1.83, 10.13], [-3.67, 0.7, 10.59], [-5.5, 4.2, 12.55], [-7.33, 0.38, 13.04], [-5.5, 3.07, 13.04], [-5.5, 1.94, 13.52], [-7.33, 0.07, 15.47], [-5.5, 1.63, 15.96], [-7.33, 4.32, 15.96], [-3.67, 3.19, 16.44], [-5.5, 1.32, 18.39], [-7.33, 2.88, 18.87], [-5.5, 0.19, 18.87], [-5.5, 4.44, 19.36], [-7.31, 2.59, 21.37], [-5.49, 4.21, 21.75], [-7.34, 1.46, 21.85], [-3.67, 0.42, 22.34], [-5.41, 3.94, 24.22], [-7.31, 5.37, 24.71], [-5.53, 2.85, 24.75], [-5.66, 1.73, 25.26], [-1.83, 1.68, 6.83], [-3.66, 3.15, 7.27], [-1.83, 0.52, 7.19], [-1.83, 4.72, 7.58], [-3.67, 2.97, 9.67], [-1.83, 4.52, 10.09], [-3.67, 1.83, 10.13], [-14.67, 0.7, 10.59], [-1.83, 4.2, 12.55], [-3.67, 0.38, 13.04], [-1.83, 3.07, 13.04], [-1.83, 1.94, 13.52], [-3.67, 0.07, 15.47], [-1.83, 1.63, 15.96], [-3.67, 4.32, 15.96], [-0.0, 3.19, 16.44], [-1.83, 1.32, 18.39], [-3.67, 2.88, 18.87], [-1.83, 0.19, 18.87], [-1.83, 4.44, 19.36], [-3.67, 2.66, 21.34], [-1.84, 4.22, 21.75], [-3.67, 1.54, 21.83], [-14.63, 0.34, 22.34], [-1.92, 3.95, 24.22], [-3.67, 0.19, 24.72], [-1.8, 2.86, 24.76], [-1.69, 1.74, 25.27], [-12.83, 1.68, 6.83], [-14.66, 3.15, 7.27], [-12.83, 0.52, 7.19], [-12.83, 4.72, 7.58], [-0.0, 2.97, 9.67], [-12.83, 4.52, 10.09], [-14.67, 1.83, 10.13], [-11.0, 0.7, 10.59], [-12.83, 4.2, 12.55], [0.0, 0.38, 13.04], [-12.83, 3.07, 13.04], [-12.83, 1.94, 13.52], [-14.67, 0.07, 15.47], [-12.83, 1.63, 15.96], [0.0, 4.32, 15.96], [-11.0, 3.19, 16.44], [-12.83, 1.32, 18.39], [0.0, 2.88, 18.87], [-12.83, 0.19, 18.87], [-12.83, 4.44, 19.36], [-0.03, 2.6, 21.37], [-12.84, 4.12, 21.78], [-14.66, 1.47, 21.85], [-11.0, 0.29, 22.4], [-12.89, 3.66, 24.3], [-0.02, 0.01, 24.71], [-12.88, 2.57, 24.85], [-12.85, 1.43, 25.34], [-7.0, 0.79, 37.97], [-6.15, 4.83, 35.94], [-6.98, 0.79, 33.81], [-6.16, 4.83, 31.71], [-7.0, 0.8, 29.51], [-6.07, 4.77, 27.55], [-9.44, 2.14, 37.97], [-8.59, 0.79, 35.94], [-9.42, 2.14, 33.81], [-8.57, 0.81, 31.72], [-9.39, 2.17, 29.59], [-8.69, 0.88, 27.45], [-7.0, 3.48, 37.97], [-6.15, 2.14, 35.94], [-6.98, 3.48, 33.81], [-6.16, 2.13, 31.71], [-6.96, 3.45, 29.54], [-6.05, 2.06, 27.45], [-9.44, 4.83, 37.97], [-8.59, 3.48, 35.94], [-9.42, 4.83, 33.81], [-8.57, 3.49, 31.72], [-9.36, 4.87, 29.59], [-8.58, 3.57, 27.54], [-11.89, 0.79, 37.97], [-11.04, 4.83, 35.94], [-11.87, 0.79, 33.81], [-11.03, 4.83, 31.71], [-11.89, 0.81, 29.62], [-11.02, 4.8, 27.66], [-14.33, 2.14, 37.97], [-13.48, 0.79, 35.94], [-14.31, 2.14, 33.81], [-13.49, 0.8, 31.71], [-14.33, 2.15, 29.52], [-13.34, 0.89, 27.45], [-11.89, 3.48, 37.97], [-11.04, 2.14, 35.94], [-11.87, 3.48, 33.81], [-11.02, 2.14, 31.72], [-11.91, 3.47, 29.64], [-11.0, 2.19, 27.61], [-14.33, 4.83, 37.97], [-13.48, 3.48, 35.94], [-14.31, 4.83, 33.81], [-13.5, 3.49, 31.71], [-14.29, 4.86, 29.54], [-13.45, 3.56, 27.53], [-2.11, 0.79, 37.97], [-1.26, 4.83, 35.94], [-2.09, 0.79, 33.81], [-1.24, 4.82, 31.72], [-2.04, 0.78, 29.61], [-1.29, 4.77, 27.56], [-4.55, 2.14, 37.97], [-3.7, 0.79, 35.94], [-4.53, 2.14, 33.81], [-3.69, 0.8, 31.72], [-4.57, 2.14, 29.62], [-3.67, 0.77, 27.65], [-2.11, 3.48, 37.97], [-1.26, 2.14, 35.94], [-2.09, 3.48, 33.81], [-1.24, 2.13, 31.72], [-2.07, 3.44, 29.59], [-1.32, 2.06, 27.46], [-4.55, 4.83, 37.97], [-3.7, 3.48, 35.94], [-4.53, 4.83, 33.81], [-3.69, 3.47, 31.72], [-4.54, 4.81, 29.64], [-3.69, 3.49, 27.6]], "relaxed_positions_A": [[-9.17, 1.68, 6.83], [-11.0, 3.15, 7.27], [-9.16, 0.52, 7.19], [-9.16, 4.72, 7.58], [-11.0, 2.97, 9.67], [-9.17, 4.52, 10.09], [-11.0, 1.83, 10.13], [-7.33, 0.7, 10.59], [-9.17, 4.2, 12.55], [-11.0, 0.38, 13.04], [-9.17, 3.07, 13.04], [-9.17, 1.94, 13.52], [-11.0, 0.07, 15.47], [-9.17, 1.63, 15.96], [-11.0, 4.32, 15.96], [-7.33, 3.19, 16.44], [-9.17, 1.32, 18.39], [-11.0, 2.88, 18.87], [-9.17, 0.19, 18.87], [-9.17, 4.44, 19.36], [-11.0, 2.51, 21.33], [-9.16, 4.09, 21.8], [-11.0, 1.39, 21.84], [-7.38, 0.32, 22.29], [-9.11, 3.62, 24.22], [-11.0, 5.23, 24.77], [-9.12, 2.53, 24.77], [-9.15, 1.4, 25.28], [-5.5, 1.68, 6.83], [-7.33, 3.15, 7.27], [-5.5, 0.52, 7.19], [-5.5, 4.72, 7.58], [-7.33, 2.97, 9.67], [-5.5, 4.52, 10.09], [-7.33, 1.83, 10.13], [-3.67, 0.7, 10.59], [-5.5, 4.2, 12.55], [-7.33, 0.38, 13.04], [-5.5, 3.07, 13.04], [-5.5, 1.94, 13.52], [-7.33, 0.07, 15.47], [-5.5, 1.63, 15.96], [-7.33, 4.32, 15.96], [-3.67, 3.19, 16.44], [-5.5, 1.32, 18.39], [-7.33, 2.88, 18.87], [-5.5, 0.19, 18.87], [-5.5, 4.44, 19.36], [-7.31, 2.57, 21.31], [-5.5, 4.19, 21.77], [-7.34, 1.45, 21.8], [-3.66, 0.4, 22.26], [-5.41, 3.94, 24.16], [-7.31, 5.35, 24.72], [-5.55, 2.84, 24.68], [-5.68, 1.73, 25.19], [-1.83, 1.68, 6.83], [-3.66, 3.15, 7.27], [-1.83, 0.52, 7.19], [-1.83, 4.72, 7.58], [-3.67, 2.97, 9.67], [-1.83, 4.52, 10.09], [-3.67, 1.83, 10.13], [-14.67, 0.7, 10.59], [-1.83, 4.2, 12.55], [-3.67, 0.38, 13.04], [-1.83, 3.07, 13.04], [-1.83, 1.94, 13.52], [-3.67, 0.07, 15.47], [-1.83, 1.63, 15.96], [-3.67, 4.32, 15.96], [0.0, 3.19, 16.44], [-1.83, 1.32, 18.39], [-3.67, 2.88, 18.87], [-1.83, 0.19, 18.87], [-1.83, 4.44, 19.36], [-3.66, 2.65, 21.29], [-1.84, 4.2, 21.77], [-3.66, 1.53, 21.78], [-14.62, 0.33, 22.29], [-1.91, 3.95, 24.16], [-3.67, 0.21, 24.69], [-1.78, 2.85, 24.69], [-1.66, 1.74, 25.22], [-12.83, 1.68, 6.83], [-14.66, 3.15, 7.27], [-12.83, 0.52, 7.19], [-12.83, 4.72, 7.58], [-0.0, 2.97, 9.67], [-12.83, 4.52, 10.09], [-14.67, 1.83, 10.13], [-11.0, 0.7, 10.59], [-12.83, 4.2, 12.55], [0.0, 0.38, 13.04], [-12.83, 3.07, 13.04], [-12.83, 1.94, 13.52], [-14.67, 0.07, 15.47], [-12.83, 1.63, 15.96], [0.0, 4.32, 15.96], [-11.0, 3.19, 16.44], [-12.83, 1.32, 18.39], [0.0, 2.88, 18.87], [-12.83, 0.19, 18.87], [-12.83, 4.44, 19.36], [-0.03, 2.58, 21.31], [-12.84, 4.1, 21.8], [-14.66, 1.45, 21.8], [-11.0, 0.27, 22.35], [-12.9, 3.65, 24.22], [-0.01, -0.0, 24.72], [-12.88, 2.55, 24.77], [-12.84, 1.43, 25.3], [-7.0, 0.79, 37.94], [-6.15, 4.83, 35.91], [-6.98, 0.79, 33.78], [-6.17, 4.83, 31.66], [-6.99, 0.8, 29.51], [-6.1, 4.78, 27.57], [-9.44, 2.14, 37.94], [-8.59, 0.79, 35.91], [-9.42, 2.14, 33.78], [-8.58, 0.8, 31.66], [-9.41, 2.16, 29.56], [-8.69, 0.87, 27.45], [-7.0, 3.48, 37.94], [-6.15, 2.14, 35.91], [-6.98, 3.48, 33.78], [-6.16, 2.13, 31.67], [-6.95, 3.46, 29.54], [-6.05, 2.09, 27.45], [-9.44, 4.83, 37.94], [-8.59, 3.48, 35.91], [-9.42, 4.83, 33.78], [-8.58, 3.49, 31.66], [-9.38, 4.85, 29.55], [-8.56, 3.55, 27.56], [-11.89, 0.79, 37.94], [-11.04, 4.83, 35.91], [-11.87, 0.79, 33.78], [-11.03, 4.83, 31.67], [-11.86, 0.8, 29.6], [-11.02, 4.79, 27.64], [-14.33, 2.14, 37.94], [-13.48, 0.79, 35.91], [-14.31, 2.14, 33.78], [-13.49, 0.8, 31.66], [-14.32, 2.14, 29.52], [-13.33, 0.88, 27.46], [-11.89, 3.48, 37.94], [-11.04, 2.14, 35.91], [-11.87, 3.48, 33.78], [-11.03, 2.15, 31.67], [-11.89, 3.49, 29.59], [-11.02, 2.18, 27.59], [-14.33, 4.83, 37.94], [-13.48, 3.48, 35.91], [-14.31, 4.83, 33.78], [-13.51, 3.48, 31.66], [-14.29, 4.85, 29.53], [-13.51, 3.54, 27.54], [-2.11, 0.79, 37.94], [-1.26, 4.83, 35.91], [-2.09, 0.79, 33.78], [-1.26, 4.82, 31.67], [-2.06, 0.79, 29.57], [-1.3, 4.78, 27.57], [-4.55, 2.14, 37.94], [-3.7, 0.79, 35.91], [-4.53, 2.14, 33.78], [-3.7, 0.79, 31.68], [-4.54, 2.14, 29.6], [-3.7, 0.75, 27.63], [-2.11, 3.48, 37.94], [-1.26, 2.14, 35.91], [-2.09, 3.48, 33.78], [-1.24, 2.14, 31.66], [-2.07, 3.46, 29.55], [-1.29, 2.1, 27.46], [-4.55, 4.83, 37.94], [-3.7, 3.48, 35.91], [-4.53, 4.83, 33.78], [-3.69, 3.47, 31.68], [-4.53, 4.82, 29.6], [-3.7, 3.52, 27.59]], "largest_force_eV_per_A": 0.066}, "run_times": ["structure search with the learned potential PET-MAD and D3 (184 atoms): 591 s on 16 vCPUs (AMD EPYC).", "r²SCAN+rVV10 potentials and edges of a bulk crystal in our DFT code (4 atoms): 5 s on 16 vCPUs (AMD EPYC).", "HSE06 band edges of a bulk crystal in our DFT code (4 atoms): 8 s on 16 vCPUs (Intel Xeon).", "r²SCAN+rVV10 relaxation of a slab in our DFT code, 3 runs (72 to 184 atoms): 138 to 1,475 s each on 16 vCPUs (AMD EPYC, Intel Xeon).", "r²SCAN+rVV10 single point of a slab in our DFT code, 3 runs (72 to 184 atoms): 33 to 345 s each on 16 vCPUs (AMD EPYC, Intel Xeon)."]}